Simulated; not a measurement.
{"material": "R-3 ZnPdF₆(01-12) on Fm-3m Li₂O(111)", "family": "junctions of semiconductors and insulators", "design": {"substrate": "Li2O", "film": "ZnPdF6", "fit": 1}, "method": "One abrupt interface between two stoichiometric slabs in vacuum, at 0 K, with the film strained to the substrate. Indices are on the axes of each space group's standard setting. Each crystal was relaxed beforehand in r²SCAN+rVV10 in VASP. The learned potential PET-MAD ranked its faces and endings, and with D3 chose the arrangement, and but for magnetic metals and some other magnets set the film's thinning and inner displacements and each slab's far face, which DFT holds as they are. r²SCAN+rVV10 in our DFT code (PAW, 480 eV, dipole correction) relaxed up to 6 Å on each side of the interface, and the same atoms of each slab alone, for up to three pairs of endings. The values are those of the pair with the highest work of separation less the cost of its two cuts, which is the potential's less what the bare slabs gain in DFT. Band edges are those of the unstrained bulk crystals in HSE06, plus any spin–orbit shift from r²SCAN in VASP, lined up by the atoms' potentials in each slab's middle, and followed to the interface along any field there.", "check_against_measurements": {"summary": "The valence offsets were compared with published measurements on 103 pairs, whatever face was measured, and the conduction offsets on 40, many of them derived from measured gaps. They were 0.91 and 0.93 eV off (root mean square). Half of the valence offsets were within 0.38 eV, but 19 missed by over 1 eV, and the worst by 3.9 eV. Sorted afterwards, those with a face that is said to be made neutral by a partly filled plane, or with a warning of a field, did no better than predicting no change, and those with a gap of over 6 eV were about 1.2 eV off. The work and the dipole are unchecked. About a fifth of the library was added after this comparison: most of its magnets, ordered alloys and semimetals, every crystal of over 24 atoms, and those with Pr, Nd or a noble gas.", "properties": {"valence offset": {"bar": "missed, with a mean error in a change of 0.92 eV, against a bar of 0.35 and 1.76 for predicting no change", "least_change_taken_as_resolved": "0.95 eV"}, "conduction offset": {"bar": "missed, with a mean error in a change of 0.70 eV, against a bar of 0.35 and 1.42 for predicting no change", "least_change_taken_as_resolved": "0.95 eV"}}}, "known_limit": "Our DFT code often warns that a k-mesh, which is shifted off Γ, lacks the crystal's symmetry. For 107 bulk crystals with that warning, the HSE06 gaps were within 0.1 eV of VASP's. Its effect on the slabs is untested.", "warnings": ["Nothing tests how far the two crystals would react in time, or whether this interface could be grown. Other faces, endings or oxygen contents can give very different values."], "caution": "Some of these results are doubtful; see the notes after them.", "substrate": {"formula": "Li2O", "space_group": "Fm-3m", "lattice_lengths_A": [4.565, 4.565, 4.565], "face": "(111)", "cells_in_the_ending": 1, "outer_planes_before_relaxing": "Li, O at 0.7 Å, Li at 1.3 Å, Li at 2.6 Å", "on_the_relaxed_bare_face": "each element's outermost atom lies at a depth of 0.0 Å for Li and 0.6 Å for O", "hse06_gap_eV": 6.67, "r2scan_rvv10_gap_without_spin_orbit_coupling_eV": 5.72, "spin_orbit_coupling_included": false, "bare_ionisation_energy_eV": 4.97, "bare_electron_affinity_eV": -1.69}, "film": {"formula": "ZnPdF6", "space_group": "R-3", "lattice_lengths_A": [4.864, 4.864, 13.649], "face": "(01-12)", "cells_in_the_ending": 1, "outer_planes_before_relaxing": "F, F₂ at 1.2 Å, ZnPd at 1.7 Å, F₂ at 2.3 Å (the cut goes through a plane of F₂, and leaves it partly filled, with F)", "on_the_relaxed_bare_face": "each element's outermost atom lies at a depth of 0.0 Å for F, 1.7 Å for Pd and 1.9 Å for Zn", "note": "The lattice lengths are the unstrained crystal's, and the bare levels the strained film's.", "hse06_gap_eV": 3.9, "r2scan_rvv10_gap_without_spin_orbit_coupling_eV": 2.19, "spin_orbit_coupling_included": true, "bare_ionisation_energy_eV": 10.89, "bare_electron_affinity_eV": 6.99}, "fit": "2 cells of ZnPdF₆(01-12) on 6 of Li₂O(111), with [01-1-1] along [1-21], in 54.1 Å² and 222 atoms; the film is strained by +4.6% and −0.5% in the plane and −0.4% along its normal", "values": {"valence_offset_eV": -2.15, "conduction_offset_eV": -4.92, "work_of_separation_J_per_m2": 0.86, "shortest_distance_across_A": 1.93, "interface_dipole_eV": 3.76, "alignment": "staggered (type II), with the lower conduction edge in ZnPdF₆ and the higher valence edge in Li₂O"}, "standard_errors": {}, "definitions": {"valence_offset_eV": "The film's valence edge less the substrate's.", "conduction_offset_eV": "The film's conduction edge less the substrate's.", "work_of_separation_J_per_m2": "The energy to part the interface into two relaxed slabs, with the film still strained.", "shortest_distance_across_A": "The shortest distance between an atom of the substrate and one of the film.", "interface_dipole_eV": "How far joining raises the film's levels against the substrate's, from where a common vacuum level puts them."}, "search": ["the learned potential PET-MAD, with D3's dispersion, relaxed 32 placings, and has a work of separation of 1.30 J/m² for this one", "Li₂O ends, before relaxing and in one cell of its face, in Li, O at 0.7 Å, Li at 1.3 Å, Li at 2.6 Å", "ZnPdF₆ ends, before relaxing and in one cell of its face, in F, F₂ at 1.2 Å, ZnPd at 1.7 Å, F₂ at 2.3 Å (the cut goes through a plane of F₂, and leaves it partly filled, with F)"], "other_endings": [], "bonding": "shortest distance across 1.93 Å (F–Li, the film's atom first); contacts within 1.17 times their covalent radii and 0.7 Å of both atoms' shortest: F–Li 12.9 per nm² at 1.93–2.14 Å", "structure": {"cell_A": [[0.0, 5.591, 0.0], [-9.683, 0.0, 0.0], [0.0, 0.0, 53.76]], "symbols": "Li O Li Li O Li Li O Li Li O Li Li O Li Li O Li Li O Li Li O Li Li O Li Li O Li Li O Li Li O Li Li O Li Li O Li Li O Li Li O Li Li O Li Li O Li Li O Li Li O Li Li O Li Li O Li Li O Li Li O Li Li O Li Li O Li Li O Li Li O Li Li O Li Li O Li Li O Li Li O Li Li O Li Li O Li Li O Li Li O Li Li O Li Li O Li Li O Li Li O Li Li O Li Li O Li F F F Zn Pd F F F F F F Zn Pd F F F F F F Zn Pd F F F F F F Zn Pd F F F F F F Zn Pd F F F F F F Zn Pd F F F F F F Zn Pd F F F F F F Zn Pd F F F F F F Zn Pd F F F F F F Zn Pd F F F F F F Zn Pd F F F F F F Zn Pd F F F", "substrate_atoms": 126, "positions_from_the_learned_potential_A": [[-6.45, 1.86, 6.98], [-8.07, 2.79, 7.61], [-4.84, 0.93, 8.27], [-8.07, 2.79, 9.58], [-4.84, 0.93, 10.24], [-6.45, 1.86, 10.88], [-4.84, 0.93, 12.19], [-6.46, 1.86, 12.85], [-8.07, 2.8, 13.51], [-6.46, 1.86, 14.83], [-8.07, 2.8, 15.48], [-4.84, 0.93, 16.14], [-8.07, 2.8, 17.46], [-4.84, 0.93, 18.12], [-6.46, 1.86, 18.78], [-4.84, 0.94, 20.11], [-6.45, 1.86, 20.71], [-8.06, 2.8, 21.37], [-6.48, 1.84, 22.76], [-6.47, 5.56, 23.4], [-4.83, 1.04, 24.27], [-8.07, 4.66, 6.98], [-9.68, 5.59, 7.61], [-6.45, 3.73, 8.27], [-9.68, 5.59, 9.58], [-6.45, 3.73, 10.24], [-8.07, 4.66, 10.88], [-6.46, 3.73, 12.19], [-8.07, 4.66, 12.85], [0.0, 5.59, 13.51], [-8.07, 4.66, 14.83], [0.0, 5.59, 15.48], [-6.46, 3.73, 16.14], [0.0, 5.59, 17.46], [-6.46, 3.73, 18.12], [-8.07, 4.66, 18.78], [-6.45, 3.73, 20.1], [-8.07, 4.67, 20.7], [-0.02, 5.57, 21.42], [-8.08, 4.68, 22.74], [-8.12, 2.83, 23.21], [-6.51, 3.63, 24.12], [-3.23, 1.86, 6.98], [-4.84, 2.79, 7.61], [-1.61, 0.93, 8.27], [-4.84, 2.79, 9.58], [-1.61, 0.93, 10.24], [-3.23, 1.86, 10.88], [-1.61, 0.93, 12.19], [-3.23, 1.86, 12.85], [-4.84, 2.8, 13.51], [-3.23, 1.86, 14.83], [-4.84, 2.8, 15.48], [-1.61, 0.93, 16.14], [-4.84, 2.8, 17.46], [-1.61, 0.93, 18.12], [-3.23, 1.86, 18.78], [-1.62, 0.92, 20.1], [-3.23, 1.87, 20.71], [-4.85, 2.81, 21.44], [-3.22, 1.9, 22.78], [-3.22, 0.01, 23.38], [-1.61, 0.96, 24.11], [-4.84, 4.66, 6.98], [-6.45, 5.59, 7.61], [-3.22, 3.73, 8.27], [-6.46, 5.59, 9.58], [-3.22, 3.73, 10.24], [-4.84, 4.66, 10.88], [-3.23, 3.73, 12.19], [-4.84, 4.66, 12.85], [-6.46, 5.59, 13.51], [-4.84, 4.66, 14.83], [-6.46, 5.59, 15.48], [-3.23, 3.73, 16.14], [-6.46, 5.59, 17.46], [-3.23, 3.73, 18.12], [-4.84, 4.66, 18.78], [-3.24, 3.74, 20.11], [-4.85, 4.67, 20.72], [-6.45, 5.58, 21.44], [-4.85, 4.69, 22.82], [-4.85, 2.82, 23.34], [-3.35, 3.79, 24.28], [-9.68, 1.86, 6.98], [-1.61, 2.79, 7.61], [-8.06, 0.93, 8.27], [-1.61, 2.79, 9.58], [-8.06, 0.93, 10.24], [-9.68, 1.86, 10.88], [-8.07, 0.93, 12.19], [-0.0, 1.86, 12.85], [-1.61, 2.8, 13.51], [-0.0, 1.86, 14.83], [-1.61, 2.8, 15.48], [-8.07, 0.93, 16.14], [-1.61, 2.8, 17.46], [-8.07, 0.93, 18.12], [-0.0, 1.86, 18.78], [-8.07, 0.92, 20.1], [-9.68, 1.85, 20.69], [-1.61, 2.79, 21.35], [-9.64, 1.84, 22.7], [-0.01, 5.59, 23.37], [-8.08, 0.92, 24.23], [-1.61, 4.66, 6.98], [-3.23, 5.59, 7.61], [-9.68, 3.73, 8.27], [-3.23, 5.59, 9.58], [-9.68, 3.73, 10.24], [-1.61, 4.66, 10.88], [-0.0, 3.73, 12.19], [-1.61, 4.66, 12.85], [-3.23, 5.59, 13.51], [-1.61, 4.66, 14.83], [-3.23, 5.59, 15.48], [-0.0, 3.73, 16.14], [-3.23, 5.59, 17.46], [-0.0, 3.73, 18.12], [-1.61, 4.66, 18.78], [-9.68, 3.73, 20.1], [-1.62, 4.66, 20.71], [-3.24, 0.01, 21.45], [-1.62, 4.65, 22.78], [-1.51, 2.81, 23.2], [-9.61, 3.7, 24.13], [-6.01, 2.07, 46.78], [-8.66, 3.04, 45.58], [-9.24, 0.27, 45.59], [-7.81, 4.68, 44.88], [-5.31, 1.91, 45.06], [-6.2, 3.57, 44.57], [-6.8, 0.77, 44.57], [-9.43, 1.71, 43.24], [-8.57, 4.52, 43.1], [-6.25, 5.34, 41.95], [-6.93, 2.63, 41.91], [-5.32, 1.5, 41.41], [-7.76, 4.29, 41.37], [-8.57, 0.37, 40.85], [-9.29, 3.26, 40.83], [-7.0, 4.05, 39.62], [-6.09, 1.25, 39.56], [-8.64, 2.05, 38.36], [-9.36, 4.93, 38.33], [-7.76, 3.81, 37.81], [-5.34, 1.01, 37.81], [-6.15, 2.69, 37.28], [-6.87, 5.57, 37.26], [-9.43, 0.77, 36.05], [-8.51, 3.57, 35.99], [-6.22, 4.36, 34.79], [-6.94, 1.66, 34.76], [-5.34, 0.53, 34.24], [-7.76, 3.33, 34.24], [-8.57, 5.0, 33.71], [-9.29, 2.29, 33.69], [-7.0, 3.09, 32.49], [-6.09, 0.29, 32.42], [-8.64, 1.08, 31.22], [-9.36, 3.97, 31.19], [-7.78, 2.84, 30.67], [-5.34, 0.05, 30.69], [-6.19, 1.71, 30.13], [-6.84, 4.57, 30.09], [-9.34, 5.42, 28.94], [-8.65, 2.63, 28.76], [-6.43, 3.59, 27.51], [-6.93, 0.72, 27.62], [-5.36, 5.2, 27.3], [-7.86, 2.35, 27.03], [-8.9, 3.93, 26.22], [-9.24, 1.09, 26.3], [-6.96, 2.09, 25.35], [-1.17, 2.07, 46.78], [-3.82, 3.04, 45.58], [-4.4, 0.27, 45.59], [-2.97, 4.68, 44.88], [-0.47, 1.91, 45.06], [-1.36, 3.57, 44.57], [-1.96, 0.77, 44.57], [-4.58, 1.71, 43.24], [-3.73, 4.52, 43.1], [-1.41, 5.34, 41.95], [-2.09, 2.63, 41.91], [-0.48, 1.5, 41.41], [-2.92, 4.29, 41.37], [-3.73, 0.37, 40.85], [-4.45, 3.26, 40.83], [-2.16, 4.05, 39.62], [-1.25, 1.25, 39.56], [-3.8, 2.05, 38.36], [-4.52, 4.93, 38.33], [-2.92, 3.81, 37.81], [-0.5, 1.01, 37.81], [-1.31, 2.69, 37.28], [-2.03, 5.57, 37.26], [-4.58, 0.77, 36.05], [-3.67, 3.57, 35.99], [-1.38, 4.36, 34.79], [-2.1, 1.66, 34.76], [-0.5, 0.53, 34.24], [-2.92, 3.33, 34.24], [-3.73, 5.0, 33.71], [-4.45, 2.29, 33.69], [-2.16, 3.09, 32.49], [-1.25, 0.29, 32.42], [-3.8, 1.08, 31.22], [-4.52, 3.97, 31.19], [-2.94, 2.84, 30.67], [-0.5, 0.05, 30.68], [-1.35, 1.7, 30.1], [-2.0, 4.57, 30.08], [-4.47, 5.4, 28.96], [-3.75, 2.55, 28.83], [-1.57, 3.54, 27.45], [-2.08, 0.67, 27.32], [-0.48, 5.14, 27.25], [-3.07, 2.36, 27.0], [-4.07, 4.0, 26.33], [-4.53, 1.14, 26.32], [-2.39, 2.34, 25.22]], "relaxed_positions_A": [[-6.45, 1.86, 6.98], [-8.07, 2.79, 7.61], [-4.84, 0.93, 8.27], [-8.07, 2.79, 9.58], [-4.84, 0.93, 10.24], [-6.45, 1.86, 10.88], [-4.84, 0.93, 12.19], [-6.46, 1.86, 12.85], [-8.07, 2.8, 13.51], [-6.46, 1.86, 14.83], [-8.07, 2.8, 15.48], [-4.84, 0.93, 16.14], [-8.07, 2.8, 17.46], [-4.84, 0.93, 18.12], [-6.46, 1.86, 18.78], [-4.84, 0.94, 20.11], [-6.45, 1.86, 20.75], [-8.06, 2.81, 21.39], [-6.48, 1.83, 22.77], [-6.47, 5.56, 23.44], [-4.85, 1.05, 24.38], [-8.07, 4.66, 6.98], [-9.68, 5.59, 7.61], [-6.45, 3.73, 8.27], [-9.68, 5.59, 9.58], [-6.45, 3.73, 10.24], [-8.07, 4.66, 10.88], [-6.46, 3.73, 12.19], [-8.07, 4.66, 12.85], [0.0, 5.59, 13.51], [-8.07, 4.66, 14.83], [0.0, 5.59, 15.48], [-6.46, 3.73, 16.14], [0.0, 5.59, 17.46], [-6.46, 3.73, 18.12], [-8.07, 4.66, 18.78], [-6.45, 3.73, 20.1], [-8.07, 4.67, 20.74], [-0.02, 5.57, 21.42], [-8.08, 4.68, 22.76], [-8.11, 2.82, 23.27], [-6.51, 3.61, 24.22], [-3.23, 1.86, 6.98], [-4.84, 2.79, 7.61], [-1.61, 0.93, 8.27], [-4.84, 2.79, 9.58], [-1.61, 0.93, 10.24], [-3.23, 1.86, 10.88], [-1.61, 0.93, 12.19], [-3.23, 1.86, 12.85], [-4.84, 2.8, 13.51], [-3.23, 1.86, 14.83], [-4.84, 2.8, 15.48], [-1.61, 0.93, 16.14], [-4.84, 2.8, 17.46], [-1.61, 0.93, 18.12], [-3.23, 1.86, 18.78], [-1.62, 0.92, 20.09], [-3.23, 1.87, 20.75], [-4.85, 2.81, 21.45], [-3.22, 1.9, 22.79], [-3.22, 0.01, 23.42], [-1.6, 0.98, 24.18], [-4.84, 4.66, 6.98], [-6.45, 5.59, 7.61], [-3.22, 3.73, 8.27], [-6.46, 5.59, 9.58], [-3.22, 3.73, 10.24], [-4.84, 4.66, 10.88], [-3.23, 3.73, 12.19], [-4.84, 4.66, 12.85], [-6.46, 5.59, 13.51], [-4.84, 4.66, 14.83], [-6.46, 5.59, 15.48], [-3.23, 3.73, 16.14], [-6.46, 5.59, 17.46], [-3.23, 3.73, 18.12], [-4.84, 4.66, 18.78], [-3.24, 3.74, 20.11], [-4.85, 4.67, 20.76], [-6.45, 5.58, 21.43], [-4.85, 4.69, 22.82], [-4.86, 2.81, 23.4], [-3.37, 3.79, 24.39], [-9.68, 1.86, 6.98], [-1.61, 2.79, 7.61], [-8.06, 0.93, 8.27], [-1.61, 2.79, 9.58], [-8.06, 0.93, 10.24], [-9.68, 1.86, 10.88], [-8.07, 0.93, 12.19], [0.0, 1.86, 12.85], [-1.61, 2.8, 13.51], [0.0, 1.86, 14.83], [-1.61, 2.8, 15.48], [-8.07, 0.93, 16.14], [-1.61, 2.8, 17.46], [-8.07, 0.93, 18.12], [0.0, 1.86, 18.78], [-8.07, 0.93, 20.1], [-9.68, 1.85, 20.72], [-1.61, 2.79, 21.36], [-9.63, 1.84, 22.71], [-0.01, 5.59, 23.41], [-8.09, 0.93, 24.35], [-1.61, 4.66, 6.98], [-3.23, 5.59, 7.61], [-9.68, 3.73, 8.27], [-3.23, 5.59, 9.58], [-9.68, 3.73, 10.24], [-1.61, 4.66, 10.88], [0.0, 3.73, 12.19], [-1.61, 4.66, 12.85], [-3.23, 5.59, 13.51], [-1.61, 4.66, 14.83], [-3.23, 5.59, 15.48], [0.0, 3.73, 16.14], [-3.23, 5.59, 17.46], [0.0, 3.73, 18.12], [-1.61, 4.66, 18.78], [-9.68, 3.73, 20.09], [-1.62, 4.66, 20.74], [-3.23, 0.01, 21.46], [-1.62, 4.64, 22.79], [-1.51, 2.79, 23.23], [-9.61, 3.69, 24.24], [-6.03, 2.06, 46.85], [-8.68, 3.02, 45.65], [-9.26, 0.26, 45.66], [-7.83, 4.67, 44.95], [-5.34, 1.9, 45.13], [-6.22, 3.55, 44.64], [-6.82, 0.76, 44.64], [-9.45, 1.7, 43.31], [-8.6, 4.5, 43.17], [-6.27, 5.33, 42.02], [-6.95, 2.62, 41.98], [-5.34, 1.48, 41.48], [-7.79, 4.28, 41.44], [-8.6, 0.36, 40.92], [-9.31, 3.24, 40.9], [-7.03, 4.04, 39.69], [-6.11, 1.24, 39.63], [-8.67, 2.03, 38.43], [-9.39, 4.92, 38.4], [-7.78, 3.79, 37.88], [-5.36, 1.0, 37.88], [-6.18, 2.67, 37.35], [-6.89, 5.56, 37.33], [-9.45, 0.76, 36.12], [-8.53, 3.55, 36.06], [-6.25, 4.34, 34.86], [-6.97, 1.64, 34.83], [-5.36, 0.52, 34.31], [-7.78, 3.31, 34.31], [-8.6, 4.98, 33.78], [-9.31, 2.28, 33.76], [-7.03, 3.07, 32.56], [-6.11, 0.27, 32.49], [-8.67, 1.07, 31.29], [-9.39, 3.95, 31.26], [-7.8, 2.82, 30.7], [-5.35, 0.03, 30.76], [-6.19, 1.69, 30.23], [-6.87, 4.57, 30.2], [-9.36, 5.41, 29.03], [-8.63, 2.62, 28.86], [-6.38, 3.59, 27.64], [-6.89, 0.66, 27.72], [-5.32, 5.18, 27.34], [-7.82, 2.34, 27.11], [-8.92, 3.93, 26.24], [-9.21, 1.06, 26.33], [-6.9, 2.08, 25.45], [-1.19, 2.06, 46.85], [-3.84, 3.02, 45.65], [-4.42, 0.26, 45.66], [-2.99, 4.67, 44.95], [-0.49, 1.9, 45.13], [-1.38, 3.55, 44.64], [-1.98, 0.76, 44.64], [-4.61, 1.7, 43.31], [-3.75, 4.5, 43.17], [-1.43, 5.33, 42.02], [-2.11, 2.62, 41.98], [-0.5, 1.48, 41.48], [-2.95, 4.28, 41.44], [-3.75, 0.36, 40.92], [-4.47, 3.24, 40.9], [-2.19, 4.04, 39.69], [-1.27, 1.24, 39.63], [-3.82, 2.03, 38.43], [-4.54, 4.92, 38.4], [-2.94, 3.79, 37.88], [-0.52, 1.0, 37.88], [-1.33, 2.67, 37.35], [-2.05, 5.56, 37.33], [-4.61, 0.76, 36.12], [-3.69, 3.55, 36.06], [-1.4, 4.34, 34.86], [-2.12, 1.64, 34.83], [-0.52, 0.52, 34.31], [-2.94, 3.31, 34.31], [-3.75, 4.98, 33.78], [-4.47, 2.28, 33.76], [-2.19, 3.07, 32.56], [-1.27, 0.27, 32.49], [-3.82, 1.07, 31.29], [-4.54, 3.95, 31.26], [-2.95, 2.83, 30.71], [-0.51, 0.03, 30.75], [-1.34, 1.68, 30.2], [-2.03, 4.58, 30.19], [-4.47, 5.4, 29.06], [-3.76, 2.54, 28.94], [-1.54, 3.56, 27.61], [-2.02, 0.67, 27.49], [-0.44, 5.14, 27.27], [-3.03, 2.36, 27.1], [-4.03, 4.01, 26.38], [-4.49, 1.12, 26.38], [-2.33, 2.36, 25.31]], "largest_force_eV_per_A": 0.036}, "notes_on_the_results": {"warnings": ["ZnPdF₆'s bare levels, and so the dipole, are those of its partly filled plane, and may be far from a real surface's. So may the line-up, where the crystals hardly bond.", "The joined cell has next to no gap in r²SCAN, so the offsets depend on how the states there are filled."]}, "run_times": ["structure search with the learned potential PET-MAD and D3 (222 atoms): 576 s on 16 vCPUs (AMD EPYC).", "r²SCAN+rVV10 potentials and edges of a bulk crystal in our DFT code, 2 runs (3 to 8 atoms): 4 to 8 s each on 16 vCPUs (AMD EPYC).", "HSE06 band edges of a bulk crystal in our DFT code, 2 runs (3 to 8 atoms): 4 to 15 s each on 16 vCPUs (AMD EPYC).", "r²SCAN+rVV10 relaxation of a slab in our DFT code, 3 runs (96 to 222 atoms): 35 to 2,462 s each on 16 vCPUs (AMD EPYC, Intel Xeon).", "r²SCAN+rVV10 single point of a slab in our DFT code, 3 runs (96 to 222 atoms): 14 to 353 s each on 16 vCPUs (AMD EPYC, Intel Xeon)."]}